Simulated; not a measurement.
{"material": "Fd-3m ZnRh₂O₄(111) on P6₃/mmc MoSe₂(0001)", "family": "junctions of semiconductors and insulators", "design": {"substrate": "MoSe2", "film": "ZnRh2O4", "fit": 1}, "method": "One abrupt interface between two stoichiometric slabs in vacuum, at 0 K, with the film strained to the substrate. Indices are on the axes of each space group's standard setting. Each crystal was relaxed beforehand in r²SCAN+rVV10 in VASP. The learned potential PET-MAD ranked its faces and endings, and with D3 chose the arrangement, and but for magnetic metals and some other magnets set the film's thinning and inner displacements and each slab's far face, which DFT holds as they are. r²SCAN+rVV10 in our DFT code (PAW, 480 eV, dipole correction) relaxed up to 6 Å on each side of the interface, and the same atoms of each slab alone, for up to three pairs of endings. The values are those of the pair with the highest work of separation less the cost of its two cuts, which is the potential's less what the bare slabs gain in DFT. Band edges are those of the unstrained bulk crystals in HSE06, plus any spin–orbit shift from r²SCAN in VASP, lined up by the atoms' potentials in each slab's middle, and followed to the interface along any field there.", "check_against_measurements": {"summary": "The valence offsets were compared with published measurements on 103 pairs, whatever face was measured, and the conduction offsets on 40, many of them derived from measured gaps. They were 0.91 and 0.93 eV off (root mean square). Half of the valence offsets were within 0.38 eV, but 19 missed by over 1 eV, and the worst by 3.9 eV. Sorted afterwards, those with a face that is said to be made neutral by a partly filled plane, or with a warning of a field, did no better than predicting no change, and those with a gap of over 6 eV were about 1.2 eV off. The work and the dipole are unchecked. About a fifth of the library was added after this comparison: most of its magnets, ordered alloys and semimetals, every crystal of over 24 atoms, and those with Pr, Nd or a noble gas.", "properties": {"valence offset": {"bar": "missed, with a mean error in a change of 0.92 eV, against a bar of 0.35 and 1.76 for predicting no change", "least_change_taken_as_resolved": "0.95 eV"}, "conduction offset": {"bar": "missed, with a mean error in a change of 0.70 eV, against a bar of 0.35 and 1.42 for predicting no change", "least_change_taken_as_resolved": "0.95 eV"}}}, "known_limit": "Our DFT code often warns that a k-mesh, which is shifted off Γ, lacks the crystal's symmetry. For 107 bulk crystals with that warning, the HSE06 gaps were within 0.1 eV of VASP's. Its effect on the slabs is untested.", "warnings": ["Nothing tests how far the two crystals would react in time, or whether this interface could be grown. Other faces, endings or oxygen contents can give very different values."], "caution": "Some of these results are doubtful; see the notes after them.", "substrate": {"formula": "MoSe2", "space_group": "P6_3/mmc", "lattice_lengths_A": [3.31, 3.31, 13.126], "face": "(0001)", "cells_in_the_ending": 1, "outer_planes_before_relaxing": "Se, Mo at 1.7 Å", "on_the_relaxed_bare_face": "each element's outermost atom lies at a depth of 0.0 Å for Se and 1.7 Å for Mo", "hse06_gap_eV": 1.4, "r2scan_rvv10_gap_without_spin_orbit_coupling_eV": 1.0, "spin_orbit_coupling_included": true, "bare_ionisation_energy_eV": 5.4, "bare_electron_affinity_eV": 4.0}, "film": {"formula": "ZnRh2O4", "space_group": "Fd-3m", "lattice_lengths_A": [8.506, 8.506, 8.506], "face": "(111)", "cells_in_the_ending": 2, "outer_planes_before_relaxing": "Rh, Zn₂ at 0.6 Å, O₈ at 1.3 Å, Rh₆ at 2.5 Å", "on_the_relaxed_bare_face": "each element's outermost atom lies at a depth of 0.0 Å for Rh, 1.1 Å for Zn and 1.4 Å for O", "note": "The lattice lengths are the unstrained crystal's, and the bare levels the strained film's.", "hse06_gap_eV": 2.93, "r2scan_rvv10_gap_without_spin_orbit_coupling_eV": 1.38, "spin_orbit_coupling_included": true, "bare_ionisation_energy_eV": 5.28, "bare_electron_affinity_eV": 2.34}, "fit": "2 cells of ZnRh₂O₄(111) on 6 of MoSe₂(0001), with [1-10] along [1-100], in 56.9 Å² and 212 atoms; the film is strained by −4.7% and −4.7% in the plane and +4.8% along its normal", "values": {"valence_offset_eV": -0.6, "conduction_offset_eV": 0.93, "work_of_separation_J_per_m2": 1.13, "shortest_distance_across_A": 2.4, "interface_dipole_eV": -0.72, "alignment": "straddling (type I), with the lower conduction edge in MoSe₂ and the higher valence edge in MoSe₂"}, "standard_errors": {}, "definitions": {"valence_offset_eV": "The film's valence edge less the substrate's.", "conduction_offset_eV": "The film's conduction edge less the substrate's.", "work_of_separation_J_per_m2": "The energy to part the interface into two relaxed slabs, with the film still strained.", "shortest_distance_across_A": "The shortest distance between an atom of the substrate and one of the film.", "interface_dipole_eV": "How far joining raises the film's levels against the substrate's, from where a common vacuum level puts them."}, "search": ["the learned potential PET-MAD, with D3's dispersion, relaxed 32 placings, and has a work of separation of 1.19 J/m² for this one", "MoSe₂ ends, before relaxing and in one cell of its face, in Se, Mo at 1.7 Å", "ZnRh₂O₄(111) is made neutral by a partly filled outer plane, and ends, before relaxing and in 2 cells of its face, in Rh, Zn₂ at 0.6 Å, O₈ at 1.3 Å, Rh₆ at 2.5 Å"], "other_endings": [], "bonding": "shortest distance across 2.40 Å (Rh–Se, the film's atom first); contacts within 1.17 times their covalent radii and 0.7 Å of both atoms' shortest: Rh–Se 5.3 per nm² at 2.40–2.43 Å, Rh–Mo 1.8 per nm² at 2.97 Å", "structure": {"cell_A": [[0.0, 5.733, 0.0], [-9.93, 0.0, 0.0], [0.0, 0.0, 64.0]], "symbols": "Se Mo Se Se Mo Se Se Mo Se Se Mo Se Se Mo Se Se Mo Se Se Mo Se Se Mo Se Se Mo Se Se Mo Se Se Mo Se Se Mo Se Se Mo Se Se Mo Se Se Mo Se Se Mo Se Se Mo Se Se Mo Se Se Mo Se Se Mo Se Se Mo Se Se Mo Se Se Mo Se Se Mo Se Rh Zn Zn O O O O O O O O Rh Rh Rh Rh Rh Rh O O O O O O O O Zn Zn Rh Rh Zn Zn O O O O O O O O Rh Rh Rh Rh Rh Rh O O O O O O O O Zn Zn Rh Rh Zn Zn O O O O O O O O Rh Rh Rh Rh Rh Rh O O O O O O O O Zn Zn Rh Rh Zn Zn O O O O O O O O Rh Rh Rh Rh Rh Rh O O O O O O O O Zn Zn Rh Rh Zn Zn O O O O O O O O Rh Rh Rh Rh Rh Rh O O O O O O O O Zn Zn Rh", "substrate_atoms": 72, "positions_from_the_learned_potential_A": [[-4.96, 0.96, 6.81], [-6.62, 1.91, 8.47], [-4.96, 0.95, 10.12], [-6.62, 1.91, 13.4], [-4.96, 0.96, 15.06], [-6.62, 1.91, 16.72], [-4.96, 0.96, 19.97], [-6.62, 1.91, 21.63], [-4.96, 0.96, 23.28], [-6.62, 1.96, 26.57], [-4.96, 0.97, 28.19], [-6.67, 1.82, 29.91], [-6.62, 3.82, 6.81], [-8.27, 4.78, 8.47], [-6.62, 3.82, 10.12], [-8.27, 4.78, 13.4], [-6.62, 3.82, 15.06], [-8.27, 4.78, 16.72], [-6.62, 3.82, 19.97], [-8.27, 4.78, 21.63], [-6.62, 3.82, 23.28], [-8.24, 4.77, 26.57], [-6.62, 3.83, 28.26], [-8.37, 4.86, 29.89], [-1.65, 0.96, 6.81], [-3.31, 1.91, 8.47], [-1.65, 0.95, 10.12], [-3.31, 1.91, 13.4], [-1.66, 0.96, 15.06], [-3.31, 1.91, 16.72], [-1.66, 0.96, 19.97], [-3.31, 1.91, 21.63], [-1.66, 0.96, 23.28], [-3.33, 1.88, 26.51], [-1.66, 0.94, 28.17], [-3.29, 1.9, 29.84], [-3.31, 3.82, 6.81], [-4.96, 4.78, 8.47], [-3.31, 3.82, 10.12], [-4.96, 4.78, 13.4], [-3.31, 3.82, 15.06], [-4.96, 4.78, 16.72], [-3.31, 3.82, 19.97], [-4.96, 4.78, 21.63], [-3.31, 3.82, 23.28], [-5.0, 4.77, 26.58], [-3.29, 3.78, 28.16], [-4.83, 4.78, 29.89], [-8.27, 0.96, 6.81], [-9.93, 1.91, 8.47], [-8.27, 0.95, 10.12], [0.0, 1.91, 13.4], [-8.27, 0.96, 15.06], [0.0, 1.91, 16.72], [-8.27, 0.96, 19.97], [0.0, 1.91, 21.63], [-8.27, 0.96, 23.28], [-0.0, 1.9, 26.5], [-8.3, 0.98, 28.18], [-0.03, 1.9, 29.83], [-9.93, 3.82, 6.81], [-1.65, 4.78, 8.47], [-9.93, 3.82, 10.12], [-1.66, 4.78, 13.4], [0.0, 3.82, 15.06], [-1.66, 4.78, 16.72], [0.0, 3.82, 19.97], [-1.66, 4.78, 21.63], [0.0, 3.82, 23.28], [-1.65, 4.75, 26.51], [-0.01, 3.79, 28.17], [-1.65, 4.75, 29.82], [-4.89, 0.97, 57.19], [-1.54, 0.97, 56.03], [-6.66, 3.84, 56.1], [-5.67, 5.4, 55.85], [-3.42, 0.98, 55.83], [-5.67, 2.28, 55.85], [-0.73, 2.57, 55.79], [-8.43, 3.84, 55.8], [-0.73, 5.11, 55.79], [-8.23, 0.97, 55.69], [-3.29, 3.84, 55.67], [-9.08, 5.27, 54.61], [-6.6, 0.97, 54.59], [-9.08, 2.41, 54.61], [-4.1, 2.41, 54.58], [-1.62, 3.84, 54.6], [-4.1, 5.27, 54.58], [-4.93, 0.97, 53.39], [-9.9, 3.84, 53.39], [-7.46, 2.29, 53.34], [-9.79, 0.98, 53.32], [-7.46, 5.39, 53.34], [-2.53, 5.18, 53.32], [-4.81, 3.84, 53.35], [-2.53, 2.5, 53.32], [-1.62, 0.97, 52.56], [-6.6, 3.84, 52.56], [-8.25, 0.97, 52.01], [-3.28, 3.84, 52.01], [-4.94, 0.97, 51.46], [-9.9, 3.84, 51.46], [-9.01, 5.38, 50.68], [-6.71, 0.97, 50.68], [-9.01, 2.31, 50.68], [-4.04, 2.51, 50.68], [-1.75, 3.84, 50.68], [-4.05, 5.17, 50.68], [-1.62, 0.97, 50.59], [-6.59, 3.84, 50.59], [-2.45, 5.27, 49.44], [-9.9, 0.97, 49.44], [-2.45, 2.41, 49.44], [-7.41, 2.4, 49.44], [-4.93, 3.84, 49.44], [-7.42, 5.27, 49.44], [-8.24, 0.97, 48.28], [-3.28, 3.84, 48.28], [-0.86, 2.3, 48.2], [-3.15, 0.97, 48.2], [-0.85, 5.37, 48.2], [-5.83, 5.17, 48.2], [-8.12, 3.84, 48.2], [-5.82, 2.51, 48.2], [-4.93, 0.97, 47.42], [-9.89, 3.84, 47.42], [-1.62, 0.97, 46.86], [-6.59, 3.84, 46.86], [-8.25, 0.97, 46.31], [-3.28, 3.84, 46.31], [-2.39, 5.38, 45.53], [-0.09, 0.97, 45.53], [-2.39, 2.31, 45.53], [-7.35, 2.51, 45.53], [-5.06, 3.84, 45.53], [-7.36, 5.17, 45.53], [-4.93, 0.97, 45.44], [-9.9, 3.84, 45.44], [-5.76, 5.27, 44.29], [-3.28, 0.97, 44.29], [-5.76, 2.41, 44.29], [-0.79, 2.4, 44.29], [-8.24, 3.84, 44.29], [-0.8, 5.27, 44.29], [-1.62, 0.97, 43.14], [-6.59, 3.84, 43.14], [-4.17, 2.3, 43.05], [-6.46, 0.97, 43.05], [-4.16, 5.37, 43.05], [-9.14, 5.17, 43.05], [-1.5, 3.84, 43.05], [-9.13, 2.51, 43.05], [-8.24, 0.97, 42.27], [-3.27, 3.84, 42.27], [-4.93, 0.97, 41.72], [-9.9, 3.84, 41.72], [-1.63, 0.97, 41.16], [-6.59, 3.84, 41.16], [-5.7, 5.38, 40.39], [-3.4, 0.97, 40.39], [-5.7, 2.31, 40.39], [-0.73, 2.51, 40.39], [-8.37, 3.84, 40.39], [-0.74, 5.17, 40.39], [-8.24, 0.97, 40.3], [-3.28, 3.84, 40.3], [-9.07, 5.27, 39.15], [-6.59, 0.97, 39.14], [-9.07, 2.41, 39.15], [-4.1, 2.4, 39.15], [-1.62, 3.84, 39.14], [-4.11, 5.27, 39.15], [-4.93, 0.97, 37.99], [-9.9, 3.84, 37.99], [-7.48, 2.3, 37.91], [-9.77, 0.97, 37.91], [-7.47, 5.37, 37.91], [-2.52, 5.17, 37.91], [-4.81, 3.84, 37.91], [-2.51, 2.51, 37.91], [-1.62, 0.97, 37.09], [-6.58, 3.84, 37.11], [-8.24, 0.97, 36.57], [-3.28, 3.84, 36.57], [-4.93, 0.99, 36.01], [-9.89, 3.82, 36.02], [-9.01, 5.36, 35.27], [-6.72, 0.95, 35.24], [-8.98, 2.3, 35.25], [-4.07, 2.54, 35.25], [-1.73, 3.84, 35.27], [-4.05, 5.18, 35.26], [-1.64, 0.98, 35.18], [-6.59, 3.84, 35.18], [-2.44, 5.27, 33.98], [-9.9, 0.98, 33.98], [-2.46, 2.42, 33.98], [-7.4, 2.39, 33.99], [-4.93, 3.88, 33.98], [-7.45, 5.26, 34.0], [-8.24, 0.96, 32.9], [-3.29, 3.86, 32.88], [-0.89, 2.27, 32.82], [-3.14, 0.97, 32.85], [-0.87, 5.42, 32.81], [-5.91, 5.16, 32.73], [-8.08, 3.78, 32.74], [-5.8, 2.59, 32.73], [-4.9, 0.98, 32.35], [-0.02, 3.84, 32.46], [-6.61, 3.84, 31.24]], "relaxed_positions_A": [[-4.96, 0.96, 6.81], [-6.62, 1.91, 8.47], [-4.96, 0.95, 10.12], [-6.62, 1.91, 13.4], [-4.96, 0.96, 15.06], [-6.62, 1.91, 16.72], [-4.96, 0.96, 19.97], [-6.62, 1.91, 21.63], [-4.96, 0.96, 23.28], [-6.62, 1.98, 26.55], [-4.95, 1.0, 28.16], [-6.65, 1.84, 29.9], [-6.62, 3.82, 6.81], [-8.27, 4.78, 8.47], [-6.62, 3.82, 10.12], [-8.27, 4.78, 13.4], [-6.62, 3.82, 15.06], [-8.27, 4.78, 16.72], [-6.62, 3.82, 19.97], [-8.27, 4.78, 21.63], [-6.62, 3.82, 23.28], [-8.25, 4.8, 26.54], [-6.62, 3.86, 28.23], [-8.37, 4.88, 29.89], [-1.65, 0.96, 6.81], [-3.31, 1.91, 8.47], [-1.65, 0.95, 10.12], [-3.31, 1.91, 13.4], [-1.66, 0.96, 15.06], [-3.31, 1.91, 16.72], [-1.66, 0.96, 19.97], [-3.31, 1.91, 21.63], [-1.66, 0.96, 23.28], [-3.31, 1.92, 26.49], [-1.66, 0.97, 28.17], [-3.3, 1.94, 29.83], [-3.31, 3.82, 6.81], [-4.96, 4.78, 8.47], [-3.31, 3.82, 10.12], [-4.96, 4.78, 13.4], [-3.31, 3.82, 15.06], [-4.96, 4.78, 16.72], [-3.31, 3.82, 19.97], [-4.96, 4.78, 21.63], [-3.31, 3.82, 23.28], [-4.99, 4.79, 26.55], [-3.29, 3.81, 28.15], [-4.83, 4.83, 29.88], [-8.27, 0.96, 6.81], [-9.93, 1.91, 8.47], [-8.27, 0.95, 10.12], [0.0, 1.91, 13.4], [-8.27, 0.96, 15.06], [0.0, 1.91, 16.72], [-8.27, 0.96, 19.97], [0.0, 1.91, 21.63], [-8.27, 0.96, 23.28], [-0.01, 1.93, 26.49], [-8.3, 1.0, 28.17], [-0.03, 1.95, 29.83], [-9.93, 3.82, 6.81], [-1.65, 4.78, 8.47], [-9.93, 3.82, 10.12], [-1.66, 4.78, 13.4], [0.0, 3.82, 15.06], [-1.66, 4.78, 16.72], [0.0, 3.82, 19.97], [-1.66, 4.78, 21.63], [0.0, 3.82, 23.28], [-1.66, 4.8, 26.49], [-0.02, 3.84, 28.14], [-1.65, 4.79, 29.82], [-4.9, 0.96, 57.19], [-1.55, 0.96, 56.03], [-6.67, 3.82, 56.1], [-5.69, 5.38, 55.85], [-3.43, 0.96, 55.83], [-5.69, 2.26, 55.85], [-0.74, 2.55, 55.79], [-8.44, 3.83, 55.8], [-0.74, 5.1, 55.79], [-8.25, 0.96, 55.69], [-3.3, 3.83, 55.67], [-9.09, 5.26, 54.61], [-6.61, 0.96, 54.59], [-9.09, 2.39, 54.61], [-4.11, 2.39, 54.58], [-1.63, 3.82, 54.6], [-4.11, 5.26, 54.58], [-4.95, 0.96, 53.39], [-9.91, 3.83, 53.39], [-7.48, 2.28, 53.34], [-9.8, 0.96, 53.32], [-7.48, 5.37, 53.34], [-2.54, 5.16, 53.33], [-4.82, 3.83, 53.35], [-2.54, 2.49, 53.33], [-1.63, 0.96, 52.56], [-6.61, 3.82, 52.56], [-8.26, 0.96, 52.02], [-3.29, 3.83, 52.01], [-4.95, 0.96, 51.46], [-9.91, 3.83, 51.46], [-9.02, 5.36, 50.68], [-6.73, 0.96, 50.68], [-9.02, 2.29, 50.68], [-4.06, 2.5, 50.68], [-1.76, 3.82, 50.68], [-4.06, 5.16, 50.68], [-1.64, 0.96, 50.59], [-6.6, 3.83, 50.59], [-2.46, 5.26, 49.44], [-9.91, 0.96, 49.44], [-2.46, 2.39, 49.44], [-7.43, 2.39, 49.44], [-4.95, 3.83, 49.44], [-7.43, 5.26, 49.44], [-8.26, 0.96, 48.29], [-3.29, 3.83, 48.29], [-0.87, 2.29, 48.2], [-3.17, 0.96, 48.2], [-0.87, 5.36, 48.2], [-5.84, 5.16, 48.2], [-8.13, 3.83, 48.2], [-5.83, 2.49, 48.2], [-4.94, 0.96, 47.42], [-9.91, 3.82, 47.42], [-1.64, 0.96, 46.87], [-6.6, 3.82, 46.87], [-8.26, 0.96, 46.31], [-3.29, 3.83, 46.31], [-2.4, 5.36, 45.53], [-0.11, 0.96, 45.54], [-2.4, 2.29, 45.53], [-7.37, 2.5, 45.53], [-5.07, 3.82, 45.54], [-7.37, 5.16, 45.53], [-4.95, 0.96, 45.45], [-9.91, 3.83, 45.45], [-5.77, 5.26, 44.29], [-3.29, 0.96, 44.29], [-5.77, 2.39, 44.29], [-0.81, 2.39, 44.29], [-8.26, 3.83, 44.29], [-0.81, 5.26, 44.29], [-1.64, 0.96, 43.14], [-6.6, 3.83, 43.14], [-4.18, 2.29, 43.05], [-6.48, 0.96, 43.06], [-4.18, 5.36, 43.05], [-9.15, 5.16, 43.05], [-1.51, 3.83, 43.06], [-9.14, 2.49, 43.05], [-8.25, 0.96, 42.27], [-3.29, 3.82, 42.27], [-4.95, 0.96, 41.72], [-9.91, 3.82, 41.72], [-1.64, 0.96, 41.17], [-6.6, 3.83, 41.17], [-5.71, 5.36, 40.39], [-3.42, 0.96, 40.39], [-5.71, 2.29, 40.39], [-0.75, 2.5, 40.39], [-8.38, 3.82, 40.39], [-0.75, 5.16, 40.39], [-8.26, 0.96, 40.3], [-3.29, 3.83, 40.3], [-9.08, 5.26, 39.15], [-6.6, 0.96, 39.15], [-9.08, 2.39, 39.15], [-4.12, 2.39, 39.15], [-1.64, 3.83, 39.15], [-4.12, 5.26, 39.15], [-4.95, 0.96, 37.99], [-9.91, 3.83, 37.99], [-7.49, 2.29, 37.91], [-9.79, 0.96, 37.91], [-7.49, 5.36, 37.91], [-2.53, 5.16, 37.91], [-4.82, 3.83, 37.91], [-2.52, 2.49, 37.91], [-1.63, 0.96, 37.11], [-6.6, 3.82, 37.11], [-8.25, 0.95, 36.58], [-3.29, 3.83, 36.58], [-4.94, 0.96, 36.02], [-9.9, 3.81, 36.02], [-9.01, 5.35, 35.26], [-6.72, 0.93, 35.24], [-8.99, 2.28, 35.25], [-4.07, 2.52, 35.25], [-1.76, 3.82, 35.27], [-4.06, 5.16, 35.26], [-1.63, 0.96, 35.17], [-6.6, 3.81, 35.17], [-2.46, 5.25, 33.97], [-9.89, 0.96, 33.97], [-2.46, 2.4, 33.97], [-7.41, 2.36, 33.97], [-4.94, 3.84, 33.98], [-7.44, 5.23, 33.98], [-8.24, 0.94, 32.87], [-3.29, 3.83, 32.87], [-0.85, 2.32, 32.92], [-3.2, 0.95, 32.93], [-0.83, 5.33, 32.93], [-5.89, 5.12, 32.73], [-8.07, 3.76, 32.72], [-5.82, 2.53, 32.76], [-4.93, 0.95, 32.28], [0.03, 3.83, 32.27], [-6.59, 3.89, 31.19]], "largest_force_eV_per_A": 0.094}, "notes_on_the_results": {"warnings": ["Alone, the slab of ZnRh₂O₄ has states deep in its gap, as a face that isn't fully reconstructed does. Its bare levels, the dipole and the work may therefore be far from a real surface's, and so may the line-up where the crystals hardly bond.", "The joined cell has next to no gap in r²SCAN, so the offsets depend on how the states there are filled."]}, "run_times": ["structure search with the learned potential PET-MAD and D3 (212 atoms): 472 s on 16 vCPUs (AMD EPYC).", "r²SCAN+rVV10 potentials and edges of a bulk crystal in our DFT code, 2 runs (6 to 14 atoms): 5 to 10 s each on 16 vCPUs (AMD EPYC).", "HSE06 band edges of a bulk crystal in our DFT code, 2 runs (6 to 14 atoms): 9 to 31 s each on 16 vCPUs (AMD EPYC, Intel Xeon).", "r²SCAN+rVV10 relaxation of a slab in our DFT code, 3 runs (72 to 212 atoms): 117 to 3,823 s each on 16 vCPUs (AMD EPYC, Intel Xeon).", "r²SCAN+rVV10 single point of a slab in our DFT code, 3 runs (72 to 212 atoms): 65 to 578 s each on 16 vCPUs (AMD EPYC)."]}